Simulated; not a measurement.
{"film": "amorphous InGaZnO₄", "defect": "one added F", "series": "Added F atoms in amorphous InGaZnO₄, from site to site", "method": "Plane-wave PAW DFT in our DFT code, at the one k-point (¼, ¼, ¼) and at the film's own fixed lattice. r²SCAN found the structures, with the middle of a smooth cutoff at 330 eV in the searches and then at 540 eV. HSE06, DD-PBE0 and HISS are single points at those structures, at 510 eV. DD-PBE0 has 1/ε∞ = 0.276 of exact exchange, by the film's calculated ε∞, and HISS is a double range-separated hybrid. An even number of electrons was relaxed without spin, and then tested for a lower magnetic state in r²SCAN, but not in the hybrids. \"HSE06, relaxed\" is no single point, but has each structure converged again in HSE06. At each charge DFT relaxed starting structures about the site. Where a first round of those gave a form of the wanted sort, with an even number of electrons, a learned potential proposed more. The lowest form of that sort was taken, which needn't be the lowest in the cell. Where hops were searched, it then settled, step by step, into any lower minimum that it reaches with its charge kept, either over less than 0.2 eV or, if that minimum is no hop away, by a way no higher than its lowest hop. The film wasn't annealed about it. Only the ion F⁻ was searched, between the film's atoms or in the place of an O that it pushes out. The first starts lay within about 3.5 Å of the chosen O, and were followed wherever they relaxed to. A hop moves the defect by over 1.5 Å, or changes which anions are bonded to each other. It keeps its charge all the way, and in r²SCAN has a barrier back of at least 0.15 eV. Ways on which the charge leaves for a band weren't aimed at, and don't count. A move of under 2.5 Å counts only if the ion both loses a metal and gains one. Changing places with an O was hardly searched. A hop may only cross the void that it's in, and leaving that can take several times as much, so the lowest doesn't show how mobile it is. A hop's barrier is r²SCAN's highest saddle over the start, with no zero-point energy or correction for images. Where it has several, those within 0.1 eV of that one were tested too, and some lower ones, as where its prefactor is large. Its rate adds the waiting time over any of them that lengthens the wait by a quarter or more in some method. An untested one may still be the slowest. A rate is along that one way, and counts no time in any minimum but the start. A hop's end may fall further. A single hop may be undone, so these aren't the activation energies of diffusion. Climbing-image nudged elastic bands (NEBs) ran towards the likeliest neighbouring minima. A saddle was sought at each hump, and any that converged was relaxed down both sides, until saddles, or NEBs with no hump, joined the two ends, or a few rounds had run. The lowest hops found are given, with each sort of end in turn. Rates are from harmonic transition-state theory with quantum modes and no thermal expansion, times Skodje and Truhlar's tunnelling factor for a parabolic barrier. A prefactor is one saddle's rate divided by exp(−barrier/kT), so it includes the zero-point energy, which the barrier leaves out. Every method's rate has r²SCAN's prefactor, in which any other mode within 15 cm⁻¹ of zero counts as 15. The modes are the whole cell's, at the lower cutoff. Structures and charges are r²SCAN's. A way that was still unjoined after a few rounds of NEBs was dropped, unless those put it under every joined hop, in which case more were run. In, Ga and Zn count as bonded to O, F or N within 2.65, 2.35 and 2.5 Å, and to Cl within 0.35 more. Two anions are bonded within 2.1 Å, or 2.3 with Cl. A metal's count of O leaves out an added O₂. Its bond to O is broken or made if it passes that length by 0.15 Å on both sides.", "film's_making": "The film is modelled by 8 cubic, periodic and stoichiometric cells of 168 atoms, with no surface and no hydrogen of their own. A learned potential cooled each from a melt, at 10 K/ps from 1,900 to 700 K, at no pressure. r²SCAN relaxed the cells to zero pressure, though a cube keeps a shear stress of about 1 GPa, and aged them: it put a vacancy (neutral, and +2) or a proton at each O, or a hydride beside each metal atom, relaxed, undid that and relaxed again, and kept any form that was over 0.04 eV lower with no O–O or metal–metal bond. A wider search can still find lower ones. A sputtered or ALD film isn't made so, and its structure may differ.", "known_errors": "At 14 sites of seven such defects in two compositions, r²SCAN's search was repeated with about twice the starts and paths. Two, of F and Cl in an O's place, found lower starts and hadn't ended. Of the others' 14 lowest barriers, eight stayed within 0.05 eV, and six fell, by 3 to 23%, so a lower hop is often missed. Converged again in cells four times as large, in r²SCAN at the lower cutoff, 13 barriers moved by 0.06 eV (root mean square; 4% of their mean), and one of them by about 20%. Another, which moves 26 atoms, didn't converge there. At the same structures, 94 r²SCAN barriers, none of them O₂'s, differed in VASP by 0.05 eV (root mean square; 4% of their mean), and the oxide ion's by 9%. Against the RPA at the same structures, 131 barriers of F, Cl, N₂ and the oxide ion differed by 8% in r²SCAN, 4% in HSE06, 5% in DD-PBE0 and 14% in HISS (root mean squares, over their mean of 1.3 eV). These defects' prefactors weren't tested, and nor was the harmonic approximation.", "lab_check": "We know of no measured barrier or rate that is surely this defect's, so these values are unchecked.", "cell": {"atoms": "In24 Ga24 Zn24 O96", "side_Å": 12.92, "film's_density_g/cm³": 5.84}, "site": "cell 8, site 155, an O that was chosen at random, apart from its cell's others, though its defect then led to a lower form of the cell", "charges": [{"charge": "−1", "start": {"it_is": "a fluoride ion", "its_anions": [{"atom": "F", "its_metals_(and_how_many_O_each_has)": "Zn at 2.03 Å (4 O), Zn at 2.06 Å (4 O), In at 2.23 Å (4 O)", "Bader_charge_e": -0.79}]}, "search": "21 relaxations at neighbouring places, 21 NEBs and 24 saddles, some of which may be the same", "hops": [{"hop": "F moves to another place", "its_move_Å": 3.02, "its_metals": {"kept": "Zn", "lost": "InZn", "gained": "InGa"}, "saddles_on_the_way": 2, "film's_change": {"furthest_move": "F by 3.02 Å", "move_over_0.5_Å": "1 F, 3 Zn and 4 O", "bonds_broken": "3 Zn–O", "bonds_made": "1 In–O and 4 Zn–O"}, "saddle": {"its_unstable_mode_moves_most": "F", "its_anions": [{"atom": "F", "its_metals_(and_how_many_O_each_has)": "Zn at 1.87 Å (4 O), Ga at 2.22 Å (4 O), Ga at 2.22 Å (4 O)", "Bader_charge_e": -0.8}], "atoms_within_3.5_Å_of_the_moving_F_xyz": "F 0.00 0.00 0.00; Zn 1.07 -1.40 -0.63; Ga -1.91 1.09 -0.25; Ga -1.10 -1.08 1.60; O -1.65 0.74 1.53; O -0.85 1.93 -1.51; O -0.19 -2.48 0.82; O 2.59 0.38 -0.37; O -2.65 -0.48 -0.99; O -0.26 -2.22 -1.94; In 1.83 2.12 -1.35; O 1.51 2.79 0.70; Ga -1.93 -1.55 -2.35", "imaginary_wavenumber_cm⁻¹": 64}, "end": {"it_is": "a fluoride ion", "its_anions": [{"atom": "F", "its_metals_(and_how_many_O_each_has)": "Zn at 1.96 Å (4 O), Ga at 2.08 Å (4 O), In at 2.38 Å (5 O)", "Bader_charge_e": -0.8}]}, "end_over_the_start_eV": {"r²SCAN": 1.03, "HSE06": 1.15, "DD-PBE0": 1.17, "HISS": 1.27, "HSE06, relaxed": 1.15}, "barrier_eV": {"r²SCAN": 1.19, "HSE06": 1.28, "DD-PBE0": 1.31, "HISS": 1.43, "HSE06, relaxed": 1.28}, "barrier's_range_across_methods": {"eV": 0.23, "percent_of_their_mean": 18}, "zero-point_change_eV": 0.0, "rates": {"100 °C": {"prefactor_THz": 4.9, "log10_of_the_rate_per_second": {"r²SCAN": -3.4, "HSE06": -4.7, "DD-PBE0": -5.0, "HISS": -6.6, "HSE06, relaxed": -4.6}, "range_in_decades": 3.2}, "250 °C": {"prefactor_THz": 4.8, "log10_of_the_rate_per_second": {"r²SCAN": 1.2, "HSE06": 0.3, "DD-PBE0": 0.1, "HISS": -1.1, "HSE06, relaxed": 0.3}, "range_in_decades": 2.3}, "400 °C": {"prefactor_THz": 4.7, "log10_of_the_rate_per_second": {"r²SCAN": 3.7, "HSE06": 3.1, "DD-PBE0": 2.9, "HISS": 2.0, "HSE06, relaxed": 3.1}, "range_in_decades": 1.8}}}, {"hop": "F moves to another place", "its_move_Å": 3.31, "its_metals": {"kept": "none", "lost": "InZn2", "gained": "GaZn"}, "saddles_on_the_way": 2, "film's_change": {"furthest_move": "F by 3.31 Å", "move_over_0.5_Å": "1 F, 5 O and 2 Zn", "bonds_broken": "1 In–O and 4 Zn–O", "bonds_made": "3 In–O, 2 Ga–O and 4 Zn–O"}, "saddle": {"its_unstable_mode_moves_most": "F", "its_anions": [{"atom": "F", "its_metals_(and_how_many_O_each_has)": "Ga at 1.96 Å (4 O), Zn at 2.19 Å (4 O)", "Bader_charge_e": -0.8}], "atoms_within_3.5_Å_of_the_moving_F_xyz": "F 0.00 0.00 0.00; Ga 0.42 -0.47 -1.85; Zn 2.10 0.51 0.34; O -0.50 1.08 -2.29; O 2.10 0.30 -1.61; O -1.62 -0.38 2.09; O 2.24 -1.44 0.72; O 0.35 -2.36 -1.58; Ga 0.30 2.48 -1.42; O 1.24 2.60 0.18; Zn -2.30 0.80 -1.64; Ga 1.60 -2.00 2.29; Zn -0.32 0.41 3.40; Zn 2.07 -2.73 -0.64", "imaginary_wavenumber_cm⁻¹": 31}, "end": {"it_is": "a fluoride ion", "its_anions": [{"atom": "F", "its_metals_(and_how_many_O_each_has)": "Ga at 1.92 Å (4 O), Zn at 2.01 Å (5 O)", "Bader_charge_e": -0.78}]}, "end_over_the_start_eV": {"r²SCAN": 1.02, "HSE06": 1.23, "DD-PBE0": 1.29, "HISS": 1.57, "HSE06, relaxed": 1.22}, "barrier_eV": {"r²SCAN": 1.46, "HSE06": 1.67, "DD-PBE0": 1.73, "HISS": 1.96}, "barrier's_range_across_methods": {"eV": 0.49, "percent_of_their_mean": 29}, "zero-point_change_eV": -0.05, "rates": {"100 °C": {"prefactor_THz": 100.0, "log10_of_the_rate_per_second": {"r²SCAN": -5.8, "HSE06": -8.6, "DD-PBE0": -9.3, "HISS": -12.4}, "range_in_decades": 6.6}, "250 °C": {"prefactor_THz": 86.0, "log10_of_the_rate_per_second": {"r²SCAN": -0.2, "HSE06": -2.2, "DD-PBE0": -2.7, "HISS": -4.9}, "range_in_decades": 4.7}, "400 °C": {"prefactor_THz": 79.0, "log10_of_the_rate_per_second": {"r²SCAN": 2.9, "HSE06": 1.4, "DD-PBE0": 1.0, "HISS": -0.7}, "range_in_decades": 3.7}}, "notes": ["At the saddle, a run in relaxed HSE06 failed."]}], "barriers_of_the_other_hops_that_were_found,_in_r²SCAN_at_the_lower_cutoff_eV": [1.65, 1.83, 2.1, 2.28, 2.29, 2.44]}], "note_on_the_runs": "A run of rough relaxations has up to four, with the time of all and the steps of the longest.", "run_times": ["rough r²SCAN relaxations of a search, in our DFT code, 6 runs (169 atoms): 295 to 1,180 s each on 4 vCPUs (AMD EPYC, Intel Xeon).", "rough r²SCAN bands, with their saddles and descents, in our DFT code, 21 runs (169 atoms): 255 to 8,599 s each on 4 vCPUs (AMD EPYC, Intel Xeon).", "r²SCAN saddle search and single point, in our DFT code, 2 runs (169 atoms): 213 to 307 s each on 8 vCPUs (AMD EPYC).", "single points in HSE06, DD-PBE0, HISS, with the search for lower states, in our DFT code, 4 runs (169 atoms): 40 to 52 s each on one H100.", "HSE06 saddle search and single point, in our DFT code (169 atoms): 35 s on one H100.", "r²SCAN relaxation and single point, in our DFT code, 2 runs (169 atoms): 223 to 362 s each on 8 vCPUs (AMD EPYC, Intel Xeon).", "HSE06 relaxation and single point, in our DFT code, 2 runs (169 atoms): 24 to 31 s each on one H100.", "the whole cell's rough r²SCAN force constants, by finite differences, in our DFT code, 3 runs (169 atoms): 209 to 279 s each on one H100."]}